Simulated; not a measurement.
{"series": "Adsorption of compounds of Al on bare α-Al₂O₃(0001)", "what_changes": "the ligands", "about": "These values are gathered from the members' own records, and the series may have further members that aren't given here. A pair of members is compared in the methods that have both. The methods disagree on it if two put it in opposite orders, each by more than any stated margin, and it's otherwise too close to tell if one is within that margin. Signs are counted likewise. A percentage is null where the mean size is within the margin. Agreement between methods doesn't show that they're right.", "quantities": [{"quantity": "adsorption energy, in eV", "methods_and_checks": ["Plane-wave PAW DFT, with one adsorbate in a periodic slab's cell. A learned potential proposed the poses, r²SCAN+rVV10 relaxed the best, and the other functionals took its lowest structure, which they relaxed again on metals and left as it was elsewhere, so another form may be lower in them. Each value is for the lowest structure found in which the adsorbate stays whole, counted from the clean slab and the free adsorbate, and is negative for binding. A member that reacted in every start, or in effect in its lowest structure, is missing. Reactions weren't searched for and no barrier was calculated, so a member with no remark on a lower product may be only metastable too. Members can also differ in their cell, as each one's coverage shows, and unlike surfaces in their slab's thickness and in how fully they're ended."], "members": [{"member": "AlCl3", "note": "0.7 per nm²; Al bonded to the surface's O at 1.88 Å; counted from the monomer, though its vapour can be largely dimers; its class is unchecked against measurements", "r²SCAN+rVV10": -5.7, "rev-vdW-DF2": -5.29, "RPBE-D3": -5.08, "HSE06-D3": -5.88, "ωB97M-V": -5.67}, {"member": "AlMeCl2", "note": "0.7 per nm²; Al bonded to the surface's O at 1.86 Å; counted from the monomer, though its vapour can be largely dimers; its class is unchecked against measurements", "r²SCAN+rVV10": -5.03, "rev-vdW-DF2": -4.6, "RPBE-D3": -4.43, "HSE06-D3": -5.17, "ωB97M-V": -4.97}, {"member": "AlMe2Cl", "note": "0.7 per nm²; Al bonded to the surface's O at 1.86 Å; counted from the monomer, though its vapour can be largely dimers; its class is unchecked against measurements", "r²SCAN+rVV10": -4.46, "rev-vdW-DF2": -4.02, "RPBE-D3": -3.88, "HSE06-D3": -4.56, "ωB97M-V": -4.36}, {"member": "AlMe3", "note": "0.7 per nm²; Al bonded to the surface's O at 1.91 Å; counted from the monomer, though its vapour can be largely dimers; the search also met a lower product of a reaction, at -4.42 eV in r²SCAN+rVV10; its class is unchecked against measurements", "r²SCAN+rVV10": -3.96, "rev-vdW-DF2": -3.52, "RPBE-D3": -3.42, "HSE06-D3": -4.04, "ωB97M-V": -3.85}, {"member": "AlMe2(OiPr)", "note": "0.7 per nm²; O bonded to the surface's Al at 1.85 Å; counted from the monomer, though its vapour can be largely dimers; the search also met a lower product of a reaction, at -5.14 eV in r²SCAN+rVV10; its class is unchecked against measurements", "r²SCAN+rVV10": -5.09, "rev-vdW-DF2": -4.58, "RPBE-D3": -4.45, "HSE06-D3": -5.21, "ωB97M-V": -5.04}, {"member": "AlEt3", "note": "0.7 per nm²; Al bonded to the surface's O at 1.87 Å; counted from the monomer, though its vapour can be largely dimers; the search also met a lower product of a reaction, at -4.64 eV in r²SCAN+rVV10; its class is unchecked against measurements", "r²SCAN+rVV10": -2.98, "rev-vdW-DF2": -2.56, "RPBE-D3": -2.56, "HSE06-D3": -3.16, "ωB97M-V": -2.96}, {"member": "Al(NMe2)3", "note": "0.7 per nm²; N bonded to the surface's Al at 1.93 Å, with 3 Al–N bonds much stretched; counted from the monomer, though its vapour can be largely dimers; its class is unchecked against measurements; its own record has a doubt", "r²SCAN+rVV10": -6.55, "rev-vdW-DF2": -6.07, "RPBE-D3": -6.06, "HSE06-D3": -6.82, "ωB97M-V": -6.66}], "agreement": {"margin": 0.05, "all methods": {"on_each_member's_sign": {"agree": 7, "disagree": 0}, "on_each_pair's_order": {"agree": 20, "disagree": 0, "too_close_to_tell": 1}}, "rev-vdW-DF2 against r²SCAN+rVV10": {"on_each_member's_sign": {"agree": 7, "disagree": 0}, "on_each_pair's_order": {"agree": 20, "disagree": 0, "too_close_to_tell": 1}, "mean_difference": 0.447, "mean_absolute_difference_as_percent_of_the_mean_size": 9.3, "mean_absolute_difference_in_changes_between_members_as_percent_of_their_mean_size": 2.9}, "RPBE-D3 against r²SCAN+rVV10": {"on_each_member's_sign": {"agree": 7, "disagree": 0}, "on_each_pair's_order": {"agree": 20, "disagree": 0, "too_close_to_tell": 1}, "mean_difference": 0.556, "mean_absolute_difference_as_percent_of_the_mean_size": 11.5, "mean_absolute_difference_in_changes_between_members_as_percent_of_their_mean_size": 6.6}, "HSE06-D3 against r²SCAN+rVV10": {"on_each_member's_sign": {"agree": 7, "disagree": 0}, "on_each_pair's_order": {"agree": 20, "disagree": 0, "too_close_to_tell": 1}, "mean_difference": -0.153, "mean_absolute_difference_as_percent_of_the_mean_size": 3.2, "mean_absolute_difference_in_changes_between_members_as_percent_of_their_mean_size": 5.3}, "ωB97M-V against r²SCAN+rVV10": {"on_each_member's_sign": {"agree": 7, "disagree": 0}, "on_each_pair's_order": {"agree": 21, "disagree": 0}, "mean_difference": 0.0371, "mean_absolute_difference_as_percent_of_the_mean_size": 1.4, "mean_absolute_difference_in_changes_between_members_as_percent_of_their_mean_size": 5.7}}}]}